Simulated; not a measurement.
{"formula": "Ca2GeB2O7", "space_group": "P-42_1m", "property": "Bader charges", "method": {"name": "r²SCAN, with Bader's analysis of the density", "program": "our DFT code", "known_error": "In our tests on over 100 crystals, our DFT code's and VASP's mean charges of an element differed by 0.01 e in the median, and by about 0.3 e at most, in perchlorates, where our DFT code's match a calculation with all the electrons."}, "notes": ["Sites are numbered by element in the order of the structure's list, and are given only where an element's atoms differ by 0.05 e or more.", "A Bader charge is not an oxidation state: in a salt it's usually smaller, and in an alloy it also counts how the atoms share the space.", "Our own script averages the atoms' charges, and gives any maximum of the density on a bond between two like atoms of a non-metal or metalloid to those atoms.", "The remaining notes are on the crystal's structure and ground state.", "The gap in r²SCAN is typically 20 to 30% too narrow, by our tests."], "structure": {"cell": {"a": 7.247, "c": 4.814}, "sites": [["Ca", "4e", 0.1595, 0.6595, 0.4907], ["Ge", "2a", 0, 0, 0], ["B", "4e", 0.3687, 0.8687, 0.0459], ["O", "2c", 0, 0.5, 0.838], ["O", "4e", 0.355, 0.855, 0.76], ["O", "8f", 0.0792, 0.1851, 0.7978]], "relaxed_in": "r²SCAN", "starting_structure": "a guess, made by putting other elements into another crystal's structure, and relaxing or resizing it with learned potentials"}, "values": {"mean_charges_e": {"Ca": 1.63, "Ge": 2.5, "B": 2.42, "O": -1.52}, "charges_of_unlike_sites_e": {"O1": -1.63, "O2": -1.61, "O3": -1.44}, "mean_basin_volumes_Å3": {"Ca": 11.3, "Ge": 7.2, "B": 1.2, "O": 13.4}}, "ground_state": {"method": "r²SCAN", "program": "our DFT code", "energy_above_hull_meV_per_atom": 0, "magnetic_order": "none"}, "run_times": {"this_property": ["Our DFT code, r²SCAN single point with Bader charges (24 atoms, 144 k-points): 51 s on 4 vCPUs (AMD EPYC)."]}}